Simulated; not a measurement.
{"material": "Pna2₁ CdP₂(100) on Pnma CaTiO₃(010)", "family": "junctions of semiconductors and insulators", "design": {"substrate": "CaTiO3", "film": "CdP2", "fit": 1}, "method": "One abrupt interface between two stoichiometric slabs in vacuum, at 0 K, with the film strained to the substrate. Indices are on the axes of each space group's standard setting. Each crystal was relaxed beforehand in r²SCAN+rVV10 in VASP. The learned potential PET-MAD ranked its faces and endings, and with D3 chose the arrangement, and but for magnetic metals and some other magnets set the film's thinning and inner displacements and each slab's far face, which DFT holds as they are. r²SCAN+rVV10 in our DFT code (PAW, 480 eV, dipole correction) relaxed up to 6 Å on each side of the interface, and the same atoms of each slab alone, for up to three pairs of endings. The values are those of the pair with the highest work of separation less the cost of its two cuts, which is the potential's less what the bare slabs gain in DFT. Band edges are those of the unstrained bulk crystals in HSE06, plus any spin–orbit shift from r²SCAN in VASP, lined up by the atoms' potentials in each slab's middle, and followed to the interface along any field there.", "check_against_measurements": {"summary": "The valence offsets were compared with published measurements on 103 pairs, whatever face was measured, and the conduction offsets on 40, many of them derived from measured gaps. They were 0.91 and 0.93 eV off (root mean square). Half of the valence offsets were within 0.38 eV, but 19 missed by over 1 eV, and the worst by 3.9 eV. Sorted afterwards, those with a face that is said to be made neutral by a partly filled plane, or with a warning of a field, did no better than predicting no change, and those with a gap of over 6 eV were about 1.2 eV off. The work and the dipole are unchecked. About a fifth of the library was added after this comparison: most of its magnets, ordered alloys and semimetals, every crystal of over 24 atoms, and those with Pr, Nd or a noble gas.", "properties": {"valence offset": {"bar": "missed, with a mean error in a change of 0.92 eV, against a bar of 0.35 and 1.76 for predicting no change", "least_change_taken_as_resolved": "0.95 eV"}, "conduction offset": {"bar": "missed, with a mean error in a change of 0.70 eV, against a bar of 0.35 and 1.42 for predicting no change", "least_change_taken_as_resolved": "0.95 eV"}}}, "warnings": ["Nothing tests how far the two crystals would react in time, or whether this interface could be grown. Other faces, endings or oxygen contents can give very different values."], "substrate": {"formula": "CaTiO3", "space_group": "Pnma", "lattice_lengths_A": [5.444, 7.62, 5.363], "face": "(010)", "cells_in_the_ending": 1, "outer_planes_before_relaxing": "Ca₂O₂, O₂ at 1.6 Å, Ti₂ at 1.9 Å, O₂ at 2.2 Å", "on_the_relaxed_bare_face": "each element's outermost atom lies at a depth of 0.0 Å for O, 0.2 Å for Ca and 1.9 Å for Ti", "hse06_gap_eV": 3.93, "r2scan_rvv10_gap_without_spin_orbit_coupling_eV": 2.82, "spin_orbit_coupling_included": false, "bare_ionisation_energy_eV": 5.26, "bare_electron_affinity_eV": 1.34}, "film": {"formula": "CdP2", "space_group": "Pna2_1", "lattice_lengths_A": [9.919, 5.402, 5.17], "face": "(100)", "cells_in_the_ending": 1, "outer_planes_before_relaxing": "Cd, P at 0.3 Å, P₂ at 1.5 Å, P at 2.7 Å", "on_the_relaxed_bare_face": "each element's outermost atom lies at a depth of 0.0 Å for P and 0.3 Å for Cd", "note": "The lattice lengths are the unstrained crystal's, and the bare levels the strained film's.", "hse06_gap_eV": 2.12, "r2scan_rvv10_gap_without_spin_orbit_coupling_eV": 1.6, "spin_orbit_coupling_included": true, "bare_ionisation_energy_eV": 5.1, "bare_electron_affinity_eV": 2.99}, "fit": "1 cell of CdP₂(100) on 1 of CaTiO₃(010), with [001] along [001], in 29.2 Å² and 74 atoms; the film is strained by +3.7% and +0.8% in the plane and −1.7% along its normal", "values": {"valence_offset_eV": 1.81, "conduction_offset_eV": -0.0, "work_of_separation_J_per_m2": 0.82, "shortest_distance_across_A": 2.23, "interface_dipole_eV": 1.65, "alignment": "between types I and II, as the two conduction edges are nearly level"}, "standard_errors": {"valence_offset_eV": 0.48, "conduction_offset_eV": 0.48, "interface_dipole_eV": 0.72, "shortest_distance_across_A": 0.01}, "definitions": {"valence_offset_eV": "The film's valence edge less the substrate's.", "conduction_offset_eV": "The film's conduction edge less the substrate's.", "work_of_separation_J_per_m2": "The energy to part the interface into two relaxed slabs, with the film still strained.", "shortest_distance_across_A": "The shortest distance between an atom of the substrate and one of the film.", "interface_dipole_eV": "How far joining raises the film's levels against the substrate's, from where a common vacuum level puts them.", "standard_errors": "Rough allowances for tied endings, a field in a slab, charge in r²SCAN's bands or a semimetal's gap on the k-mesh. They aren't statistical, and leave out the method's own error."}, "search": ["the learned potential PET-MAD, with D3's dispersion, relaxed 32 placings of 2 pairs of endings, and has a work of separation of 0.87 J/m² for this one", "CaTiO₃ ends, before relaxing and in one cell of its face, in Ca₂O₂, O₂ at 1.6 Å, Ti₂ at 1.9 Å, O₂ at 2.2 Å", "CdP₂ ends, before relaxing and in one cell of its face, in Cd, P at 0.3 Å, P₂ at 1.5 Å, P at 2.7 Å"], "other_endings": ["in the same DFT with CaTiO₃ ending in O₂, Ti₂ at 0.3 Å, O₂ at 0.6 Å, Ca₂O₂ at 2.2 Å, which ranks 0.01 J/m² behind: valence offset +2.76 eV, conduction offset +0.95 eV, dipole +0.21 eV and work of separation 0.81 J/m², with a bare ionisation energy of 7.66 eV for CaTiO₃ and Cd–O nearest across (its joined cell's furthest atom, of Cd, moved 0.25 Å)", "another pair of endings ties with the first, in this ranking or in the potential's alone, so its values could have come first"], "bonding": "shortest distance across 2.23 Å (Cd–O, the film's atom first); contacts within 1.17 times their covalent radii and 0.7 Å of both atoms' shortest: Cd–O 3.4 per nm² at 2.23 Å, P–Ca 3.4 per nm² at 3.04 Å", "structure": {"cell_A": [[5.363, 0.0, 0.0], [0.0, 5.444, 0.0], [0.0, 0.0, 50.4]], "symbols": "O O Ti Ti O O Ca Ca O O O O Ti Ti O O Ca Ca O O O O Ti Ti O O Ca Ca O O O O Ti Ti O O Ca Ca O O O O Ti Ti O O Ca Ca O O Cd P P P P Cd Cd P P P P Cd Cd P P P P Cd Cd P P P P Cd", "substrate_atoms": 50, "positions_from_the_learned_potential_A": [[3.85, 1.16, 6.79], [4.2, 3.88, 6.78], [2.78, 2.81, 7.14], [5.26, 0.09, 7.14], [1.48, 4.15, 7.31], [1.21, 1.43, 7.31], [2.59, 0.18, 8.81], [0.09, 2.9, 8.81], [3.12, 2.63, 8.95], [4.93, 5.35, 8.95], [1.13, 1.59, 10.52], [1.55, 4.31, 10.52], [0.01, 5.38, 10.86], [2.67, 2.65, 10.86], [4.23, 3.89, 11.17], [3.81, 1.17, 11.17], [2.73, 5.22, 12.73], [5.32, 2.5, 12.73], [2.27, 2.82, 12.73], [0.41, 0.1, 12.73], [3.8, 1.14, 14.33], [4.24, 3.86, 14.33], [2.68, 2.72, 14.64], [0.0, 0.0, 14.64], [1.56, 4.3, 14.94], [1.12, 1.58, 14.94], [2.64, 0.22, 16.54], [0.04, 2.95, 16.54], [3.09, 2.62, 16.54], [4.95, 5.34, 16.54], [1.12, 1.58, 18.14], [1.56, 4.3, 18.14], [0.0, 0.0, 18.45], [2.68, 2.72, 18.45], [4.24, 3.86, 18.75], [3.8, 1.14, 18.75], [2.71, 5.22, 20.31], [5.34, 2.51, 20.31], [2.27, 2.83, 20.32], [0.4, 0.11, 20.35], [3.77, 1.08, 21.95], [4.27, 3.83, 21.93], [2.71, 2.79, 22.31], [5.33, 0.05, 22.25], [1.56, 4.3, 22.57], [1.1, 1.57, 22.56], [2.66, 0.32, 23.98], [5.35, 2.98, 24.01], [3.14, 2.59, 24.06], [4.92, 5.28, 24.19], [2.26, 2.84, 43.3], [4.0, 4.68, 43.62], [2.89, 0.6, 42.34], [0.1, 3.71, 42.23], [1.18, 5.24, 41.12], [4.74, 1.62, 40.8], [2.04, 4.38, 38.9], [3.86, 2.52, 38.6], [2.82, 0.98, 37.48], [0.15, 3.4, 37.39], [1.18, 1.86, 36.27], [4.72, 0.01, 35.97], [2.04, 2.72, 34.03], [3.86, 4.58, 33.73], [2.83, 0.67, 32.6], [0.15, 3.69, 32.52], [1.18, 5.23, 31.4], [4.72, 1.65, 31.09], [2.04, 4.35, 29.18], [3.84, 2.5, 28.88], [2.84, 0.95, 27.74], [0.15, 3.35, 27.68], [1.27, 1.93, 26.53], [4.9, 0.06, 26.41]], "relaxed_positions_A": [[3.85, 1.16, 6.79], [4.2, 3.88, 6.78], [2.78, 2.81, 7.14], [5.26, 0.09, 7.14], [1.48, 4.15, 7.31], [1.21, 1.43, 7.31], [2.59, 0.18, 8.81], [0.09, 2.9, 8.81], [3.12, 2.63, 8.95], [4.93, 5.35, 8.95], [1.13, 1.59, 10.52], [1.55, 4.31, 10.52], [0.01, 5.38, 10.86], [2.67, 2.65, 10.86], [4.23, 3.89, 11.17], [3.81, 1.17, 11.17], [2.73, 5.22, 12.73], [5.32, 2.5, 12.73], [2.27, 2.82, 12.73], [0.41, 0.1, 12.73], [3.8, 1.14, 14.33], [4.24, 3.86, 14.33], [2.68, 2.72, 14.64], [0.0, 0.0, 14.64], [1.56, 4.3, 14.94], [1.12, 1.58, 14.94], [2.64, 0.22, 16.54], [0.04, 2.95, 16.54], [3.09, 2.62, 16.54], [4.95, 5.34, 16.54], [1.12, 1.58, 18.14], [1.56, 4.3, 18.14], [0.0, 0.0, 18.45], [2.68, 2.72, 18.45], [4.24, 3.86, 18.75], [3.8, 1.14, 18.75], [2.71, 5.21, 20.3], [5.33, 2.5, 20.31], [2.27, 2.82, 20.33], [0.41, 0.1, 20.36], [3.77, 1.07, 21.95], [4.27, 3.83, 21.94], [2.7, 2.78, 22.31], [5.33, 0.04, 22.25], [1.56, 4.3, 22.58], [1.09, 1.57, 22.57], [2.66, 0.3, 23.97], [5.33, 2.98, 24.0], [3.13, 2.57, 24.07], [4.92, 5.29, 24.21], [2.31, 2.87, 43.38], [4.05, 4.71, 43.69], [2.94, 0.63, 42.41], [0.15, 3.74, 42.3], [1.23, 5.28, 41.19], [4.79, 1.66, 40.87], [2.09, 4.41, 38.97], [3.91, 2.55, 38.67], [2.87, 1.01, 37.55], [0.2, 3.44, 37.46], [1.23, 1.9, 36.34], [4.77, 0.04, 36.04], [2.09, 2.75, 34.1], [3.91, 4.62, 33.8], [2.88, 0.71, 32.67], [0.2, 3.73, 32.59], [1.23, 5.27, 31.47], [4.77, 1.68, 31.16], [2.08, 4.4, 29.22], [3.88, 2.55, 28.94], [2.87, 1.01, 27.77], [0.17, 3.43, 27.74], [1.33, 2.05, 26.55], [4.94, 0.13, 26.41]], "largest_force_eV_per_A": 0.072}, "run_times": ["structure search with the learned potential PET-MAD and D3 (74 atoms): 216 s on 16 vCPUs (AMD EPYC).", "r²SCAN+rVV10 potentials and edges of a bulk crystal in our DFT code, 2 runs (12 to 20 atoms): 7 to 10 s each on 16 vCPUs (AMD EPYC).", "HSE06 band edges of a bulk crystal in our DFT code (20 atoms): 12 s on 60 vCPUs (AMD EPYC).", "HSE06 band edges of a bulk crystal in our DFT code (12 atoms): 13 s on 16 vCPUs (AMD EPYC).", "r²SCAN+rVV10 relaxation of a slab in our DFT code, 5 runs (24 to 74 atoms): 38 to 316 s each on 16 vCPUs (AMD EPYC, Intel Xeon).", "r²SCAN+rVV10 single point of a slab in our DFT code, 5 runs (24 to 74 atoms): 15 to 90 s each on 16 vCPUs (AMD EPYC, Intel Xeon)."]}